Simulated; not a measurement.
{"material": "P-3m1 Ta₂C(0001) on I4₁/amd HfSiO₄(101)", "family": "metals on semiconductors and insulators", "design": {"substrate": "HfSiO4", "film": "Ta2C", "fit": 1}, "method": "One abrupt interface between two stoichiometric slabs in vacuum, at 0 K, with the film strained to the substrate. Indices are on the axes of each space group's standard setting. Each crystal was relaxed beforehand in r²SCAN+rVV10 in VASP. The learned potential PET-MAD ranked its faces and endings, and with D3 chose the arrangement, and but for magnetic metals and some other magnets set the film's thinning and inner displacements and each slab's far face, which DFT holds as they are. r²SCAN+rVV10 in our DFT code (PAW, 480 eV, dipole correction) relaxed up to 6 Å on each side of the interface, and the same atoms of each slab alone, for up to three pairs of endings. The values are those of the pair with the highest work of separation less the cost of its two cuts, which is the potential's less what the bare slabs gain in DFT. Band edges are those of the unstrained bulk crystals in HSE06, plus any spin–orbit shift from r²SCAN in VASP, lined up by the atoms' potentials in each slab's middle, and followed to the interface along any field there.", "check_against_measurements": {"summary": "The barriers were compared with published measurements on 249 pairs, whatever face was measured and with a pair's two barriers related by its measured gap, and were 0.45 eV off for electrons and 0.53 for holes (root mean square), with the largest misses on wide gaps. Their differences between two substrates under one metal beat predicting none, though for electrons only narrowly without the gaps of over 5 eV, but those between two metals on one substrate didn't: they were 0.44 eV off against 0.38, though 70% of those measured at 0.2 eV or more had the right sign. The works were compared with those of 62 pairs, mostly from liquid drops on ceramics or glass and then raised by 28% (the median by which the solid metals' calculated surface energies exceed their liquids' measured surface tensions), and were 0.76 J/m² too high on average, most of all on nitrides, SiC and diamond, and their differences were worse than predicting none (1.04 against 0.54 J/m²). The dipole is unchecked. Where two metals' barriers were calculated to differ by 0.65 eV or more, the measured difference was typically a third of that, so a ranking of metals is the calculation's, and may not hold in real contacts. The 25 electron barriers that were calculated at 0.6 eV or less, with 1.5 eV or more for holes, were 0.5 eV too low on average. About a fifth of the library was added after this comparison: most of its magnets, ordered alloys and semimetals, every crystal of over 24 atoms, and those with Pr, Nd or a noble gas. Eleven electron barriers with those metals, seven of them Cr's, were then 0.77 eV off, or 0.43 without Cr on BN, which was 2.2 eV too low. Three more were stopped unfinished.", "properties": {"electron barrier": {"bar": "missed, with an error in a change of substrate of 0.63 eV, against a bar of 0.40 and 1.31 for predicting no change", "least_change_taken_as_resolved": "0.65 eV"}, "hole barrier": {"bar": "missed, with an error in a change of substrate of 0.80 eV, against a bar of 0.40 and 1.71 for predicting no change", "least_change_taken_as_resolved": "0.8 eV"}}, "failed": {"a barrier's change between two metals on one substrate": "an error of 0.44 eV, against a bar of 0.40 and 0.38 for predicting no change", "work of separation": "an error in a change of 1.04 J/m², against a bar of 0.45 and 0.54 for predicting no change"}}, "known_limit": "Against measurements of liquid metals on crystals with a gap, this method's works of separation did worse than predicting no change. They are those of ideal, clean faces, and can be many times the measured ones, above all on diamond, SiC and nitrides.", "warnings": ["Nothing tests how far the two crystals would react in time, or whether this interface could be grown. Other faces, endings or oxygen contents can give very different values."], "substrate": {"formula": "HfSiO4", "space_group": "I4_1/amd", "lattice_lengths_A": [6.557, 6.557, 5.963], "face": "(101)", "cells_in_the_ending": 1, "outer_planes_before_relaxing": "Hf, O₃ at 0.4 Å, SiO at 1.1 Å, SiO at 2.2 Å", "on_the_relaxed_bare_face": "each element's outermost atom lies at a depth of 0.0 Å for O, 0.2 Å for Hf and 0.8 Å for Si", "hse06_gap_eV": 7.29, "r2scan_rvv10_gap_without_spin_orbit_coupling_eV": 6.06, "spin_orbit_coupling_included": true, "bare_ionisation_energy_eV": 7.26, "bare_electron_affinity_eV": -0.03}, "film": {"formula": "Ta2C", "space_group": "P-3m1", "lattice_lengths_A": [3.103, 3.103, 4.935], "face": "(0001)", "cells_in_the_ending": 1, "outer_planes_before_relaxing": "Ta, C at 1.3 Å, Ta at 2.5 Å", "on_the_relaxed_bare_face": "each element's outermost atom lies at a depth of 0.0 Å for Ta and 1.2 Å for C", "note": "The lattice lengths are the unstrained crystal's, and the bare levels the strained film's.", "bare_work_function_eV": 5.05}, "fit": "7 cells of Ta₂C(0001) on 2 of HfSiO₄(101), with [1-100] along [1-1-1], in 58.1 Å² and 183 atoms; the film is strained by +3.3% and −3.6% in the plane and +0.4% along its normal", "values": {"electron_barrier_eV": 3.01, "hole_barrier_eV": 4.28, "work_of_separation_J_per_m2": 1.77, "shortest_distance_across_A": 2.21, "interface_dipole_eV": 2.07}, "standard_errors": {}, "definitions": {"electron_barrier_eV": "The substrate's conduction edge less the Fermi level.", "hole_barrier_eV": "The Fermi level less the substrate's valence edge.", "work_of_separation_J_per_m2": "The energy to part the interface into two relaxed slabs, with the film still strained.", "shortest_distance_across_A": "The shortest distance between an atom of the substrate and one of the film.", "interface_dipole_eV": "How far joining raises the film's levels against the substrate's, from where a common vacuum level puts them."}, "search": ["the learned potential PET-MAD, with D3's dispersion, relaxed 32 placings, and has a work of separation of 1.96 J/m² for this one", "HfSiO₄ ends, before relaxing and in one cell of its face, in Hf, O₃ at 0.4 Å, SiO at 1.1 Å, SiO at 2.2 Å", "Ta₂C ends, before relaxing and in one cell of its face, in Ta, C at 1.3 Å, Ta at 2.5 Å"], "other_endings": [], "bonding": "shortest distance across 2.21 Å (Ta–O, the film's atom first); contacts within 1.17 times their covalent radii and 0.7 Å of both atoms' shortest: Ta–O 10.3 per nm² at 2.21–2.62 Å, Ta–Hf 8.6 per nm² at 2.73–3.25 Å", "structure": {"cell_A": [[5.512, 0.0, 0.0], [-2.288, 10.542, 0.0], [0.0, 0.0, 50.4]], "symbols": "Hf O O O O Si Si O O O O Hf Hf O O O O Si Si O O O O Hf Hf O O O O Si Si O O O O Hf Hf O O O O Si Si O O O O Hf Hf O O O O Si Si O O O O Hf Hf O O O O Si Si O O O O Hf Hf O O O O Si Si O O O O Hf Hf O O O O Si Si O O O O Hf Hf O O O O Si Si O O O O Hf Hf O O O O Si Si O O O O Hf Ta C Ta Ta C Ta Ta C Ta Ta C Ta Ta C Ta Ta C Ta Ta C Ta Ta C Ta Ta C Ta Ta C Ta Ta C Ta Ta C Ta Ta C Ta Ta C Ta Ta C Ta Ta C Ta Ta C Ta Ta C Ta Ta C Ta Ta C Ta Ta C Ta", "substrate_atoms": 120, "positions_from_the_learned_potential_A": [[4.5, 3.33, 7.78], [3.13, 4.77, 7.61], [-0.03, 1.6, 7.61], [2.88, 2.13, 8.07], [0.55, 4.49, 8.42], [0.28, 0.2, 8.35], [2.95, 2.19, 9.64], [4.29, 3.17, 9.79], [0.4, 0.3, 10.03], [1.69, 2.77, 10.45], [3.14, 0.81, 10.45], [0.31, 4.31, 10.74], [1.39, 1.03, 11.82], [-0.04, 2.54, 12.16], [4.03, 4.49, 12.16], [1.27, 5.02, 12.43], [2.86, 2.11, 12.92], [4.16, 3.08, 12.94], [1.41, 5.12, 14.04], [1.1, 0.81, 14.06], [4.3, 3.18, 14.55], [4.0, 0.39, 14.84], [1.55, 3.71, 14.84], [2.55, 1.89, 15.14], [-0.21, 3.93, 16.25], [2.24, 0.15, 16.55], [0.8, 2.1, 16.55], [3.55, 2.63, 16.84], [1.25, 5.0, 17.33], [0.94, 0.69, 17.35], [3.69, 2.73, 18.45], [-0.51, 3.7, 18.47], [1.08, 0.8, 18.96], [2.39, 3.28, 19.25], [3.83, 1.33, 19.25], [0.94, 4.77, 19.56], [2.08, 1.54, 20.66], [0.63, 3.03, 20.96], [-0.81, 4.99, 20.96], [0.33, 0.24, 21.25], [3.53, 2.61, 21.74], [-0.68, 3.58, 21.76], [0.47, 0.35, 22.86], [1.77, 1.31, 22.88], [-0.54, 3.67, 23.39], [4.66, 0.88, 23.63], [2.23, 4.22, 23.66], [3.23, 2.38, 23.95], [0.48, 4.43, 25.04], [2.9, 0.66, 25.33], [1.53, 2.65, 25.38], [4.28, 3.0, 25.78], [0.31, 0.29, 25.96], [1.64, 1.24, 26.15], [4.46, 3.21, 27.38], [0.22, 4.22, 27.27], [1.68, 1.29, 27.75], [3.16, 3.75, 28.17], [4.73, 1.97, 28.49], [0.0, 0.03, 28.02], [0.6, 8.6, 7.78], [-0.77, 10.04, 7.61], [1.58, 6.87, 7.61], [-1.02, 7.4, 8.07], [2.16, 9.76, 8.42], [1.89, 5.48, 8.35], [-0.95, 7.46, 9.64], [0.39, 8.45, 9.79], [2.02, 5.57, 10.03], [3.3, 8.04, 10.45], [-0.76, 6.08, 10.45], [1.92, 9.58, 10.74], [3.0, 6.3, 11.82], [1.57, 7.81, 12.16], [0.13, 9.76, 12.16], [2.88, 10.29, 12.43], [-1.04, 7.39, 12.92], [0.26, 8.35, 12.94], [3.02, 10.39, 14.04], [2.71, 6.08, 14.06], [0.4, 8.45, 14.55], [0.1, 5.66, 14.84], [3.16, 8.98, 14.84], [-1.35, 7.16, 15.14], [1.41, 9.2, 16.25], [3.85, 5.42, 16.55], [2.41, 7.37, 16.55], [-0.35, 7.9, 16.84], [2.86, 10.27, 17.33], [2.55, 5.96, 17.35], [-0.21, 8.0, 18.45], [1.1, 8.97, 18.47], [2.69, 6.07, 18.96], [-1.51, 8.55, 19.25], [-0.07, 6.6, 19.25], [2.55, 10.04, 19.56], [3.69, 6.81, 20.66], [2.24, 8.31, 20.96], [0.8, 10.26, 20.96], [1.94, 5.51, 21.25], [-0.37, 7.89, 21.74], [0.94, 8.85, 21.76], [2.08, 5.62, 22.86], [3.38, 6.58, 22.88], [1.05, 8.93, 23.39], [0.78, 6.16, 23.65], [-1.71, 9.46, 23.65], [-0.69, 7.65, 23.97], [2.03, 9.68, 25.02], [-0.95, 5.93, 25.39], [3.13, 7.94, 25.54], [0.3, 8.36, 25.76], [1.99, 5.58, 26.07], [3.33, 6.5, 26.28], [0.39, 8.56, 27.37], [1.54, 9.73, 27.3], [3.54, 6.39, 27.89], [-0.98, 9.03, 28.15], [0.96, 7.32, 28.24], [1.73, 5.29, 28.15], [3.02, 7.58, 42.79], [2.04, 6.07, 41.52], [3.87, 6.08, 40.27], [2.98, 7.64, 37.86], [2.0, 6.13, 36.6], [3.83, 6.13, 35.34], [2.97, 7.69, 32.9], [1.98, 6.19, 31.73], [3.78, 6.18, 30.41], [5.44, 0.05, 42.79], [2.17, 9.09, 41.52], [-1.51, 9.09, 40.27], [5.41, 0.11, 37.86], [2.13, 9.14, 36.6], [-1.54, 9.15, 35.34], [5.4, 0.15, 32.9], [2.13, 9.18, 31.63], [-1.5, 9.18, 30.39], [0.33, 9.09, 42.79], [-0.65, 7.58, 41.52], [1.18, 7.58, 40.27], [0.3, 9.14, 37.86], [-0.69, 7.64, 36.6], [1.15, 7.64, 35.34], [0.28, 9.18, 32.88], [-0.7, 7.66, 31.65], [1.12, 7.6, 30.36], [0.07, 3.06, 42.79], [4.6, 1.56, 41.52], [0.91, 1.56, 40.27], [0.03, 3.12, 37.86], [4.55, 1.61, 36.6], [0.88, 1.62, 35.34], [-0.02, 3.13, 32.91], [4.54, 1.66, 31.58], [0.86, 1.69, 30.37], [2.75, 1.56, 42.79], [1.77, 0.05, 41.52], [3.6, 0.05, 40.27], [2.72, 1.61, 37.86], [1.73, 0.11, 36.6], [3.57, 0.11, 35.34], [2.71, 1.63, 32.89], [1.69, 0.16, 31.61], [3.6, 0.13, 30.46], [0.2, 6.08, 42.79], [-0.78, 4.57, 41.52], [1.05, 4.57, 40.27], [0.16, 6.13, 37.86], [-0.83, 4.63, 36.6], [1.01, 4.63, 35.34], [0.12, 6.19, 32.96], [-0.95, 4.66, 31.69], [0.92, 4.69, 30.68], [2.89, 4.57, 42.79], [1.91, 3.06, 41.52], [3.74, 3.07, 40.27], [2.85, 4.62, 37.86], [1.86, 3.12, 36.6], [3.7, 3.12, 35.34], [2.83, 4.65, 32.94], [1.86, 3.13, 31.68], [3.58, 3.23, 30.27]], "relaxed_positions_A": [[4.5, 3.33, 7.78], [3.13, 4.77, 7.61], [-0.03, 1.6, 7.61], [2.88, 2.13, 8.07], [0.55, 4.49, 8.42], [0.28, 0.2, 8.35], [2.95, 2.19, 9.64], [4.29, 3.17, 9.79], [0.4, 0.3, 10.03], [1.69, 2.77, 10.45], [3.14, 0.81, 10.45], [0.31, 4.31, 10.74], [1.39, 1.03, 11.82], [-0.04, 2.54, 12.16], [4.03, 4.49, 12.16], [1.27, 5.02, 12.43], [2.86, 2.11, 12.92], [4.16, 3.08, 12.94], [1.41, 5.12, 14.04], [1.1, 0.81, 14.06], [4.3, 3.18, 14.55], [4.0, 0.39, 14.84], [1.55, 3.71, 14.84], [2.55, 1.89, 15.14], [-0.21, 3.93, 16.25], [2.24, 0.15, 16.55], [0.8, 2.1, 16.55], [3.55, 2.63, 16.84], [1.25, 5.0, 17.33], [0.94, 0.69, 17.35], [3.69, 2.73, 18.45], [-0.51, 3.7, 18.47], [1.08, 0.8, 18.96], [2.39, 3.28, 19.25], [3.83, 1.33, 19.25], [0.94, 4.77, 19.56], [2.08, 1.54, 20.66], [0.63, 3.03, 20.96], [-0.81, 4.99, 20.96], [0.33, 0.24, 21.25], [3.53, 2.61, 21.74], [-0.68, 3.58, 21.76], [0.47, 0.35, 22.86], [1.77, 1.31, 22.88], [-0.54, 3.67, 23.39], [4.65, 0.88, 23.61], [2.23, 4.21, 23.64], [3.24, 2.38, 23.98], [0.49, 4.44, 25.05], [2.9, 0.65, 25.3], [1.52, 2.65, 25.35], [4.25, 2.99, 25.8], [0.31, 0.3, 25.95], [1.64, 1.24, 26.14], [4.46, 3.21, 27.41], [0.23, 4.2, 27.24], [1.71, 1.3, 27.74], [3.2, 3.8, 28.22], [4.75, 1.95, 28.5], [0.03, 0.04, 28.04], [0.6, 8.6, 7.78], [-0.77, 10.04, 7.61], [1.58, 6.87, 7.61], [-1.02, 7.4, 8.07], [2.16, 9.76, 8.42], [1.89, 5.48, 8.35], [-0.95, 7.46, 9.64], [0.39, 8.45, 9.79], [2.02, 5.57, 10.03], [3.3, 8.04, 10.45], [-0.76, 6.08, 10.45], [1.92, 9.58, 10.74], [3.0, 6.3, 11.82], [1.57, 7.81, 12.16], [0.13, 9.76, 12.16], [2.88, 10.29, 12.43], [-1.04, 7.39, 12.92], [0.26, 8.35, 12.94], [3.02, 10.39, 14.04], [2.71, 6.08, 14.06], [0.4, 8.45, 14.55], [0.1, 5.66, 14.84], [3.16, 8.98, 14.84], [-1.35, 7.16, 15.14], [1.41, 9.2, 16.25], [3.85, 5.42, 16.55], [2.41, 7.37, 16.55], [-0.35, 7.9, 16.84], [2.86, 10.27, 17.33], [2.55, 5.96, 17.35], [-0.21, 8.0, 18.45], [1.1, 8.97, 18.47], [2.69, 6.07, 18.96], [-1.51, 8.55, 19.25], [-0.07, 6.6, 19.25], [2.55, 10.04, 19.56], [3.69, 6.81, 20.66], [2.24, 8.31, 20.96], [0.8, 10.26, 20.96], [1.94, 5.51, 21.25], [-0.37, 7.89, 21.74], [0.94, 8.85, 21.76], [2.08, 5.62, 22.86], [3.38, 6.58, 22.88], [1.06, 8.93, 23.38], [0.77, 6.16, 23.64], [-1.7, 9.46, 23.63], [-0.68, 7.65, 23.99], [2.04, 9.68, 25.03], [-0.96, 5.92, 25.38], [3.13, 7.92, 25.5], [0.3, 8.35, 25.75], [1.98, 5.58, 26.05], [3.32, 6.49, 26.26], [0.42, 8.57, 27.37], [1.61, 9.7, 27.23], [3.5, 6.4, 27.87], [-0.95, 9.06, 28.12], [0.96, 7.31, 28.24], [1.7, 5.3, 28.17], [3.09, 7.6, 42.87], [2.11, 6.09, 41.6], [3.94, 6.1, 40.34], [3.06, 7.66, 37.93], [2.07, 6.15, 36.67], [3.91, 6.15, 35.41], [3.01, 7.73, 32.96], [2.03, 6.25, 31.8], [3.82, 6.21, 30.46], [5.52, 0.07, 42.87], [2.25, 9.11, 41.6], [-1.44, 9.11, 40.34], [5.48, 0.13, 37.93], [2.2, 9.16, 36.67], [-1.47, 9.17, 35.41], [5.43, 0.19, 32.95], [2.15, 9.23, 31.7], [-1.51, 9.23, 30.45], [0.41, 9.11, 42.87], [-0.58, 7.6, 41.6], [1.25, 7.6, 40.34], [0.37, 9.16, 37.93], [-0.62, 7.66, 36.67], [1.22, 7.66, 35.41], [0.31, 9.21, 32.94], [-0.66, 7.7, 31.69], [1.16, 7.66, 30.42], [0.14, 3.08, 42.87], [4.67, 1.58, 41.6], [0.98, 1.58, 40.34], [0.1, 3.14, 37.93], [4.63, 1.63, 36.67], [0.95, 1.64, 35.41], [0.02, 3.17, 32.97], [4.55, 1.7, 31.63], [0.87, 1.73, 30.42], [2.83, 1.58, 42.87], [1.84, 0.07, 41.6], [3.67, 0.07, 40.34], [2.79, 1.63, 37.93], [1.8, 0.13, 36.67], [3.64, 0.13, 35.41], [2.73, 1.67, 32.96], [1.71, 0.2, 31.7], [3.55, 0.17, 30.51], [0.27, 6.1, 42.87], [-0.71, 4.59, 41.6], [1.12, 4.59, 40.34], [0.23, 6.15, 37.93], [-0.75, 4.65, 36.67], [1.08, 4.65, 35.41], [0.15, 6.22, 33.01], [-0.92, 4.7, 31.76], [0.96, 4.74, 30.74], [2.96, 4.59, 42.87], [1.98, 3.08, 41.6], [3.81, 3.09, 40.34], [2.92, 4.64, 37.93], [1.94, 3.14, 36.67], [3.77, 3.14, 35.41], [2.86, 4.69, 33.0], [1.89, 3.17, 31.75], [3.61, 3.28, 30.33]], "largest_force_eV_per_A": 0.057}, "run_times": ["structure search with the learned potential PET-MAD and D3 (183 atoms): 393 s on 16 vCPUs (AMD EPYC).", "r²SCAN+rVV10 potentials and edges of a bulk crystal in our DFT code (12 atoms): 7 s on 16 vCPUs (AMD EPYC).", "HSE06 band edges of a bulk crystal in our DFT code (12 atoms): 29 s on 16 vCPUs (Intel Xeon).", "r²SCAN+rVV10 relaxation of a slab in our DFT code, 3 runs (63 to 183 atoms): 94 to 1,083 s each on 16 vCPUs (AMD EPYC).", "r²SCAN+rVV10 single point of a slab in our DFT code (183 atoms): 273 s on 60 vCPUs (AMD EPYC).", "r²SCAN+rVV10 single point of a slab in our DFT code, 2 runs (63 to 120 atoms): 52 to 188 s each on 16 vCPUs (AMD EPYC, Intel Xeon)."]}